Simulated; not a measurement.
{"formula": "Ca6PdO8", "space_group": "Fm-3m", "property": "Bader charges", "method": {"name": "r²SCAN, with Bader's analysis of the density", "program": "our DFT code", "known_error": "In our tests on over 100 crystals, our DFT code's and VASP's mean charges of an element differed by 0.01 e in the median, and by about 0.3 e at most, in perchlorates, where our DFT code's match a calculation with all the electrons."}, "notes": ["Sites are numbered by element in the order of the structure's list, and are given only where an element's atoms differ by 0.05 e or more.", "A Bader charge is not an oxidation state: in a salt it's usually smaller, and in an alloy it also counts how the atoms share the space.", "Our own script averages the atoms' charges, and gives any maximum of the density on a bond between two like atoms of a non-metal or metalloid to those atoms.", "The remaining notes are on the crystal's structure and ground state.", "In our tests on compounds of Rh, Ir, Pd, Pt or Au with oxygen or a halogen, the gap in r²SCAN was typically 30 to 50% narrower than HSE06's, which may itself be too wide."], "values": {"mean_charges_e": {"Ca": 1.54, "Pd": 1.35, "O": -1.33}, "charges_of_unlike_sites_e": {"O1": -1.51, "O2": -1.27}, "mean_basin_volumes_Å3": {"Ca": 11.8, "Pd": 11.6, "O": 15.8}}, "structure": {"cell": {"a": 9.435}, "sites": [["Ca", "24d", 0, 0.25, 0.25], ["Pd", "4a", 0, 0, 0], ["O", "8c", 0.25, 0.25, 0.25], ["O", "24e", 0.2195, 0, 0]], "relaxed_in": "r²SCAN", "starting_structure": "a guess, made by putting other elements into another crystal's structure, and relaxing or resizing it with learned potentials"}, "ground_state": {"method": "r²SCAN", "program": "our DFT code", "energy_above_hull_meV_per_atom": 0, "magnetic_order": "none"}, "run_times": {"this_property": ["Our DFT code, r²SCAN single point with Bader charges (15 atoms, 6×6×6 k-mesh): 10 s on 4 vCPUs (AMD EPYC)."]}}